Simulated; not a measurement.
{"formula": "SrAlSb", "space_group": "Pnma", "property": "orbital make-up of the electronic states", "method": {"name": "r²SCAN+rVV10, with Löwdin's projections of the states", "program": "our DFT code", "known_error": "In our tests on 61 crystals, our DFT code and VASP agreed within 0.05 eV on a centre and 1 point on a share nine times in ten, but another choice of orbitals often changes a share by 10 to 60% of itself, and typically moves a centre by 0.1 eV, or by 0.3 for an early metal's d and 0.7 for a metal's p."}, "notes": ["Our DFT code projects the states on free atoms' orbitals, made orthogonal by Löwdin's method, and our own script averages over energy, so counts and shares are approximate.", "A shell's centre is the mean energy of the middle 80% of its filled states, over all its element's atoms, and its marks are the means around their 10% and 90% points. Its count includes its share of the bonds, so a formally empty shell has one too.", "Energies are from the Fermi level, and states are counted down to −17 eV. A shell may have gaps between its marks, so its centre is a mean and needn't be a level. Weight in a distant band can pull a mark far out, and the centre too.", "Densities of states are of both spins, and are converged to about 5%, except beside narrow peaks and in dips. Those at the Fermi level are averaged over about 0.1 eV, so beside a steep edge they take in its tail.", "The rest of the states lies in shells that aren't named, such as most elements' outer s, or in no orbital, as between the atoms. Most metals' empty p shells aren't projected on, so their neighbours' counts and shares take in part of that weight.", "The empty d shell of Sr is projected on for the shares, and not for the counts.", "The d shell of Sr is wide enough to take in part of the neighbours' states, so its weight at the Fermi level can be too high.", "These states are calculated without spin–orbit coupling, which would split Sb 5p."], "caution": "The crystal's structure or ground state is in some doubt; see the notes after the results.", "values": {"filled_shells": {"Al 3p": {"electrons_per_atom": 2.2, "centre_eV": null, "lower_mark_eV": null, "upper_mark_eV": -1.3}, "Sb 5s": {"electrons_per_atom": 1.6, "centre_eV": -9.66, "lower_mark_eV": -10.3, "upper_mark_eV": -6.4}, "Sb 5p": {"electrons_per_atom": 4.3, "centre_eV": -2.55, "lower_mark_eV": -4.8, "upper_mark_eV": -1.3}}, "states_at_the_fermi_level_per_eV_per_atom": 0.081, "mean_states_per_eV_per_atom_in_ranges_from_the_fermi_level": {"−1.5 to 0 eV": 0.21, "−0.3 to 0 eV": 0.1, "0 to 0.3 eV": 0.13, "0 to 1.5 eV": 0.45}, "shares_at_the_fermi_level_percent": {"Al 3p": 39, "Sr 4d": 24, "Sb 5p": 18, "Sb 5s": 3, "the rest": 16}, "states_at_the_fermi_level_per_eV_per_atom_of_its_element": {"Sr 4d": 0.058, "Al 3p": 0.096, "Sb 5s": 0.007, "Sb 5p": 0.044}}, "structure": {"cell": {"a": 8.011, "b": 4.878, "c": 9.304}, "sites": [["Sr", "4c", 0.1217, 0.25, 0.172], ["Al", "4c", 0.4937, 0.25, 0.9341], ["Sb", "4c", 0.1646, 0.25, 0.8238]], "relaxed_in": "r²SCAN+rVV10", "starting_structure": "a guess, made by putting other elements into a known structure and scaling its cell"}, "ground_state": {"method": "r²SCAN+rVV10", "program": "our DFT code", "energy_above_hull_meV_per_atom": 99, "magnetic_order": "none"}, "notes_on_the_results": {"notes": ["Part of Al 3p lies far down, among the s bands, which pull its lower mark down to −8.4 eV, and can pull its centre too, which comes out at −3.51 eV, so neither is given as a value.", "Within 1.5 eV of the Fermi level the density of states, per eV and atom and averaged over about 0.1 eV, is highest (0.72) at +0.75 eV. Within 1.5 eV of the Fermi level it is lowest (0.059) at +0.05 eV.", "The remaining notes are on the crystal's structure and ground state.", "The ground state's bands, in r²SCAN+rVV10, touch or overlap only slightly, and that functional can close a real gap."]}, "run_times": {"this_property": ["Our DFT code, r²SCAN+rVV10 single point with density of states, 2 runs (12 atoms, 140 k-points, 784-point k-mesh for the density of states): 30 to 33 s each on 16 vCPUs (AMD EPYC).", "Of these, the runs added for the analysis of the shells (methods run: r²SCAN+rVV10) used 8.8 vCPU-minutes.", "Of these, the runs added for the analysis of the Fermi level (methods run: r²SCAN+rVV10) used 8.0 vCPU-minutes.", "A calculation may also rest on runs that weren't added for it."]}}